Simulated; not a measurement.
{"material": "Fm-3m Th(100) on Fm-3m BaTe(100)", "family": "metals on semiconductors and insulators", "design": {"substrate": "BaTe", "film": "Th", "fit": 1}, "method": "One abrupt interface between two stoichiometric slabs in vacuum, at 0 K, with the film strained to the substrate. Each crystal was relaxed beforehand in r²SCAN+rVV10 in VASP. The learned potential PET-MAD ranked its faces and endings, and with D3 chose the arrangement, and but for a ferromagnet set the film's thinning and inner displacements and each slab's far face, which DFT holds as they are. r²SCAN+rVV10 in our DFT code (PAW, 480 eV, dipole correction) relaxed up to 6 Å on each side of the interface, and the same atoms of each slab alone, for up to three pairs of endings. The values are those of the pair with the highest work of separation less what its two cuts cost in the potential. Band edges are those of the unstrained bulk crystals in HSE06, plus any spin–orbit shift from r²SCAN in VASP, lined up by the atoms' potentials in each slab's middle, and followed to the interface along any field there.", "check_against_measurements": {"summary": "The barriers were compared with published measurements on 249 pairs, whatever face was measured and with a pair's two barriers related by its measured gap, and were 0.45 eV off for electrons and 0.53 for holes (root mean square), with the largest misses on wide gaps. Their differences between two substrates under one metal beat predicting none, though for electrons only narrowly without the gaps of over 5 eV, but those between two metals on one substrate didn't: they were 0.44 eV off against 0.38, though 70% of those measured at 0.2 eV or more had the right sign. The works were compared with those of 62 pairs, mostly from liquid drops on ceramics or glass and then raised by 28% (the median by which the solid metals' calculated surface energies exceed their liquids' measured surface tensions), and were 0.76 J/m² too high on average, most of all on nitrides, SiC and diamond, and their differences were worse than predicting none (1.04 against 0.54 J/m²). The dipole is unchecked. Where two metals' barriers were calculated to differ by 0.65 eV or more, the measured difference was typically a third of that, so a ranking of metals is the calculation's, and may not hold in real contacts. The 25 electron barriers that were calculated at 0.6 eV or less, with 1.5 eV or more for holes, were 0.5 eV too low on average. About a fifth of the library was added after this comparison: most of its magnets, ordered alloys and semimetals, every crystal of over 24 atoms, and those with Pr, Nd or a noble gas. Eleven electron barriers with those metals, seven of them Cr's, were then 0.77 eV off, or 0.43 without Cr on BN, which was 2.2 eV too low. Three more were stopped unfinished.", "properties": {"electron barrier": {"bar": "missed, with an error in a change of substrate of 0.63 eV, against a bar of 0.40 and 1.31 for predicting no change", "least_change_taken_as_resolved": "0.65 eV"}, "hole barrier": {"bar": "missed, with an error in a change of substrate of 0.80 eV, against a bar of 0.40 and 1.71 for predicting no change", "least_change_taken_as_resolved": "0.8 eV"}}, "failed": {"a barrier's change between two metals on one substrate": "an error of 0.44 eV, against a bar of 0.40 and 0.38 for predicting no change", "work of separation": "an error in a change of 1.04 J/m², against a bar of 0.45 and 0.54 for predicting no change"}}, "known_limit": "Against measurements of liquid metals on crystals with a gap, this method's works of separation did worse than predicting no change. They are those of ideal, clean faces, and can be many times the measured ones, above all on diamond, SiC and nitrides. Our DFT code often warns that a k-mesh, which is shifted off Γ, lacks the crystal's symmetry. For 107 bulk crystals with that warning, the HSE06 gaps were within 0.1 eV of VASP's. Its effect on the slabs is untested.", "warnings": ["Nothing tests whether the two crystals would react, or whether this interface could be grown. Other faces, endings or oxygen contents can give very different values."], "caution": "Some of these results are doubtful; see the notes after them.", "substrate": {"formula": "BaTe", "space_group": "Fm-3m", "lattice_lengths_A": [7.02, 7.02, 7.02], "face": "(100)", "cells_in_the_ending": 1, "outer_planes_before_relaxing": "BaTe, BaTe at 3.5 Å", "hse06_gap_eV": 2.04, "spin_orbit_coupling_included": true, "bare_ionisation_energy_eV": 4.57, "bare_electron_affinity_eV": 2.53}, "film": {"formula": "Th", "space_group": "Fm-3m", "lattice_lengths_A": [5.022, 5.022, 5.022], "face": "(100)", "cells_in_the_ending": 1, "outer_planes_before_relaxing": "Th, Th at 2.5 Å", "bare_work_function_eV": 3.67}, "fit": "2 cells of Th(100) on 1 of BaTe(100), with [010] along [011], in 24.6 Å² and 22 atoms; the film is strained by −1.1% and −1.1% in the plane and +2.8% along its normal", "values": {"electron_barrier_eV": 0.05, "hole_barrier_eV": 2.0, "work_of_separation_J_per_m2": 0.89, "shortest_distance_across_A": 3.56, "interface_dipole_eV": 1.09}, "standard_errors": {"electron_barrier_eV": 0.2, "hole_barrier_eV": 0.2}, "definitions": {"electron_barrier_eV": "The substrate's conduction edge less the Fermi level.", "hole_barrier_eV": "The Fermi level less the substrate's valence edge.", "work_of_separation_J_per_m2": "The energy to part the interface into two relaxed slabs, with the film still strained.", "shortest_distance_across_A": "The shortest distance between an atom of the substrate and one of the film.", "interface_dipole_eV": "How far joining raises the film's levels against the substrate's, from where a common vacuum level puts them.", "standard_errors": "Rough allowances for tied endings, a field in a slab or charge in r²SCAN's bands. They aren't statistical, and leave out the method's own error."}, "search": ["the learned potential PET-MAD, with D3's dispersion, relaxed 32 placings, and has a work of separation of 0.90 J/m² for this one", "BaTe ends, before relaxing and in one cell of its face, in BaTe, BaTe at 3.5 Å"], "other_endings": [], "bonding": "shortest distance across 3.56 Å (Th–Te, the film's atom first); contacts within 1.17 times their covalent radii and 0.7 Å of both atoms' shortest: Th–Te 16.2 per nm² at 3.56–3.57 Å, Th–Ba 16.2 per nm² at 4.03–4.04 Å", "structure": {"cell_A": [[4.964, 0.0, 0.0], [0.0, 4.964, 0.0], [0.0, 0.0, 44.8]], "symbols": "Ba Te Ba Te Ba Te Ba Te Ba Te Ba Te Th Th Th Th Th Th Th Th Th Th", "substrate_atoms": 12, "positions_from_the_learned_potential_A": [[2.49, 2.49, 7.29], [0.0, 0.0, 7.21], [0.01, 0.01, 10.69], [2.49, 2.49, 10.71], [2.48, 2.48, 14.21], [0.0, 0.0, 14.21], [0.0, 0.0, 17.72], [2.48, 2.48, 17.72], [2.48, 2.48, 21.19], [4.96, 4.96, 21.23], [4.96, 4.96, 24.57], [2.48, 2.47, 25.25], [2.48, 0.02, 37.59], [2.5, 2.5, 35.21], [2.5, 0.01, 32.74], [2.49, 2.49, 30.34], [2.48, 0.01, 27.76], [4.96, 2.5, 37.59], [0.01, 0.02, 35.21], [0.01, 2.49, 32.74], [0.02, 0.01, 30.24], [4.96, 2.49, 27.77]], "relaxed_positions_A": [[2.49, 2.49, 7.29], [0.0, 0.0, 7.21], [0.01, 0.01, 10.69], [2.49, 2.49, 10.71], [2.48, 2.48, 14.21], [0.0, 0.0, 14.21], [0.0, 0.0, 17.72], [2.48, 2.48, 17.72], [2.48, 2.48, 21.22], [4.96, 4.96, 21.19], [4.96, 4.97, 24.57], [2.48, 2.48, 25.19], [2.47, 0.02, 37.67], [2.49, 2.49, 35.28], [2.49, 0.0, 32.82], [2.49, 2.49, 30.34], [2.48, 0.01, 27.75], [4.96, 2.5, 37.67], [0.01, 0.01, 35.28], [0.01, 2.49, 32.82], [0.01, 0.01, 30.28], [4.97, 2.49, 27.75]], "largest_force_eV_per_A": 0.046}, "notes_on_the_results": {"warnings": ["The Fermi level has reached r²SCAN's own conduction band, whose carriers hold it back, so the barriers are less sure. The edges are read just behind the relaxed atoms."]}, "run_times": ["structure search with the learned potential PET-MAD and D3 (22 atoms): 45 s on 16 vCPUs (Intel Xeon).", "r²SCAN+rVV10 potentials and edges of a bulk crystal in our DFT code (2 atoms): 9 s on 16 vCPUs (AMD EPYC).", "HSE06 band edges of a bulk crystal in our DFT code (2 atoms): 9 s on 16 vCPUs (AMD EPYC).", "r²SCAN+rVV10 relaxation of a slab in our DFT code, 2 runs (12 to 22 atoms): 17 to 212 s each on 16 vCPUs (AMD EPYC, Intel Xeon).", "r²SCAN+rVV10 single point of a slab in our DFT code, 2 runs (12 to 22 atoms): 21 to 88 s each on 16 vCPUs (AMD EPYC).", "r²SCAN+rVV10 relaxation of a slab in our DFT code (10 atoms): 41 s on 16 vCPUs (AMD EPYC).", "r²SCAN+rVV10 single point of a slab in our DFT code (10 atoms): 32 s on 16 vCPUs (AMD EPYC)."]}